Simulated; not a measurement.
{"formula": "MoGa3", "space_group": "C2/m", "property": "Bader charges", "method": {"name": "r²SCAN, with Bader's analysis of the density", "program": "our DFT code", "known_error": "In our tests on over 100 crystals, our DFT code's and VASP's mean charges of an element differed by 0.01 e in the median, and by about 0.3 e at most, in perchlorates, where our DFT code's match a calculation with all the electrons."}, "notes": ["Sites are numbered by element in the order of the structure's list, and are given only where an element's atoms differ by 0.05 e or more.", "A Bader charge is not an oxidation state: in a salt it's usually smaller, and in an alloy it also counts how the atoms share the space.", "Our own script averages the atoms' charges, and gives any maximum of the density on a bond between two like atoms of a non-metal or metalloid to those atoms.", "Electrons between the atoms, as in an electride, count as an atom's unless the density has a maximum there."], "caution": "The crystal's structure or ground state is in some doubt; see the notes after the results.", "values": {"mean_charges_e": {"Mo": 0.09, "Ga": -0.03}, "charges_of_unlike_sites_e": {"Ga1": 0.04, "Ga2": -0.06, "Ga3": -0.06, "Ga4": -0.04, "Ga5": -0.05, "Ga6": -0.02}, "mean_basin_volumes_Å3": {"Mo": 16.9, "Ga": 14.6}}, "structure": {"cell": {"a": 16.3, "b": 3.586, "c": 8.44, "beta": 100.87}, "sites": [["Mo", "4i", 0.0733, 0, 0.1835], ["Mo", "4i", 0.3038, 0, 0.2697], ["Ga", "4i", 0.067, 0, 0.6979], ["Ga", "4i", 0.1884, 0, 0.4826], ["Ga", "4i", 0.1893, 0, 0.9752], ["Ga", "4i", 0.3129, 0, 0.7753], ["Ga", "4i", 0.4335, 0, 0.5658], ["Ga", "4i", 0.4387, 0, 0.0766]], "relaxed_in": "r²SCAN", "starting_structure": "a guess, made by putting other elements into another crystal's structure, and relaxing or resizing it with learned potentials"}, "ground_state": {"method": "r²SCAN", "program": "our DFT code", "energy_above_hull_meV_per_atom": 38, "magnetic_order": "none"}, "notes_on_the_results": {"notes": ["The remaining notes are on the crystal's structure and ground state.", "The ground state's bands, in r²SCAN, touch or overlap only slightly, and that functional can close a real gap."]}, "run_times": {"this_property": ["Our DFT code, r²SCAN single point with Bader charges (16 atoms, 400 k-points): 29 s on 16 vCPUs (Intel Xeon)."]}}